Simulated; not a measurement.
{"material": "P6₃mc ZnO(10-10) on 4H SiC(11-20)", "family": "junctions of semiconductors and insulators", "design": {"substrate": "SiC 4H", "film": "ZnO", "fit": 1}, "method": "One abrupt interface between two stoichiometric slabs in vacuum, at 0 K, with the film strained to the substrate. Indices are on the axes of each space group's standard setting. Each crystal was relaxed beforehand in r²SCAN+rVV10 in VASP. The learned potential PET-MAD ranked its faces and endings, and with D3 chose the arrangement, and but for magnetic metals and some other magnets set the film's thinning and inner displacements and each slab's far face, which DFT holds as they are. r²SCAN+rVV10 in our DFT code (PAW, 480 eV, dipole correction) relaxed up to 6 Å on each side of the interface, and the same atoms of each slab alone, for up to three pairs of endings. The values are those of the pair with the highest work of separation less the cost of its two cuts, which is the potential's less what the bare slabs gain in DFT. Band edges are those of the unstrained bulk crystals in HSE06, plus any spin–orbit shift from r²SCAN in VASP, lined up by the atoms' potentials in each slab's middle, and followed to the interface along any field there.", "check_against_measurements": {"summary": "The valence offsets were compared with published measurements on 103 pairs, whatever face was measured, and the conduction offsets on 40, many of them derived from measured gaps. They were 0.91 and 0.93 eV off (root mean square). Half of the valence offsets were within 0.38 eV, but 19 missed by over 1 eV, and the worst by 3.9 eV. Sorted afterwards, those with a face that is said to be made neutral by a partly filled plane, or with a warning of a field, did no better than predicting no change, and those with a gap of over 6 eV were about 1.2 eV off. The work and the dipole are unchecked. About a fifth of the library was added after this comparison: most of its magnets, ordered alloys and semimetals, every crystal of over 24 atoms, and those with Pr, Nd or a noble gas.", "properties": {"valence offset": {"bar": "missed, with a mean error in a change of 0.92 eV, against a bar of 0.35 and 1.76 for predicting no change", "least_change_taken_as_resolved": "0.95 eV"}, "conduction offset": {"bar": "missed, with a mean error in a change of 0.70 eV, against a bar of 0.35 and 1.42 for predicting no change", "least_change_taken_as_resolved": "0.95 eV"}}}, "warnings": ["Nothing tests how far the two crystals would react in time, or whether this interface could be grown. Other faces, endings or oxygen contents can give very different values."], "caution": "Some of these results are doubtful; see the notes after them.", "substrate": {"formula": "SiC", "space_group": "P6_3mc (4H)", "lattice_lengths_A": [3.074, 3.074, 10.063], "face": "(11-20)", "cells_in_the_ending": 1, "outer_planes_before_relaxing": "Si₄C₄, Si₄C₄ at 1.5 Å", "on_the_relaxed_bare_face": "each element's outermost atom lies at a depth of 0.0 Å for C and 0.2 Å for Si", "hse06_gap_eV": 3.14, "r2scan_rvv10_gap_without_spin_orbit_coupling_eV": 2.57, "spin_orbit_coupling_included": false, "bare_ionisation_energy_eV": 6.57, "bare_electron_affinity_eV": 3.43}, "film": {"formula": "ZnO", "space_group": "P6_3mc", "lattice_lengths_A": [3.232, 3.232, 5.202], "face": "(10-10)", "cells_in_the_ending": 1, "outer_planes_before_relaxing": "ZnO, ZnO at 0.9 Å, ZnO at 2.8 Å", "on_the_relaxed_bare_face": "each element's outermost atom lies at a depth of 0.0 Å for O and 0.3 Å for Zn", "note": "The lattice lengths are the unstrained crystal's, and the bare levels the strained film's.", "hse06_gap_eV": 2.52, "r2scan_rvv10_gap_without_spin_orbit_coupling_eV": 1.19, "spin_orbit_coupling_included": true, "bare_ionisation_energy_eV": 6.98, "bare_electron_affinity_eV": 4.46}, "fit": "3 cells of ZnO(10-10) on 1 of SiC(11-20), with [0001] along [1-100], in 53.6 Å² and 192 atoms; the film is strained by +3.8% and +2.4% in the plane and −3.5% along its normal", "values": {"valence_offset_eV": -1.78, "conduction_offset_eV": -2.4, "work_of_separation_J_per_m2": 2.8, "shortest_distance_across_A": 1.7, "interface_dipole_eV": -1.37, "alignment": "staggered (type II), with the lower conduction edge in ZnO and the higher valence edge in SiC"}, "standard_errors": {"valence_offset_eV": 0.2, "conduction_offset_eV": 0.2, "interface_dipole_eV": 0.2}, "definitions": {"valence_offset_eV": "The film's valence edge less the substrate's.", "conduction_offset_eV": "The film's conduction edge less the substrate's.", "work_of_separation_J_per_m2": "The energy to part the interface into two relaxed slabs, with the film still strained.", "shortest_distance_across_A": "The shortest distance between an atom of the substrate and one of the film.", "interface_dipole_eV": "How far joining raises the film's levels against the substrate's, from where a common vacuum level puts them.", "standard_errors": "Rough allowances for tied endings, a field in a slab, charge in r²SCAN's bands or a semimetal's gap on the k-mesh. They aren't statistical, and leave out the method's own error."}, "search": ["the learned potential PET-MAD, with D3's dispersion, relaxed 32 placings, and has a work of separation of 2.86 J/m² for this one", "SiC ends, before relaxing and in one cell of its face, in Si₄C₄, Si₄C₄ at 1.5 Å", "ZnO ends, before relaxing and in one cell of its face, in ZnO, ZnO at 0.9 Å, ZnO at 2.8 Å"], "other_endings": [], "bonding": "shortest distance across 1.70 Å (O–Si, the film's atom first); contacts within 1.17 times their covalent radii and 0.7 Å of both atoms' shortest: O–Si 7.5 per nm² at 1.70–1.73 Å, Zn–C 7.5 per nm² at 1.93–2.04 Å", "structure": {"cell_A": [[5.324, 0.0, 0.0], [0.0, 10.063, 0.0], [0.0, 0.0, 51.84]], "symbols": "Si Si Si Si C C C C Si Si Si Si C C C C Si Si Si Si C C C C Si Si Si Si C C C C Si Si Si Si C C C C Si Si Si Si C C C C Si Si Si Si C C C C Si Si Si Si C C C C Si Si Si Si C C C C Si Si Si Si C C C C Si Si Si Si C C C C Si Si Si Si C C C C Zn O Zn O Zn O Zn O Zn O Zn O Zn O Zn O Zn O Zn O Zn O Zn O Zn O Zn O Zn O Zn O Zn O Zn O Zn O Zn O Zn O Zn O Zn O Zn O Zn O Zn O Zn O Zn O Zn O Zn O Zn O Zn O Zn O Zn O Zn O Zn O Zn O Zn O Zn O Zn O Zn O Zn O Zn O Zn O Zn O Zn O Zn O Zn O", "substrate_atoms": 96, "positions_from_the_learned_potential_A": [[2.85, 0.12, 7.02], [2.47, 5.15, 7.03], [1.08, 2.62, 7.05], [4.24, 7.65, 7.05], [2.64, 1.85, 6.78], [2.68, 6.88, 6.79], [0.9, 4.35, 6.86], [4.42, 9.38, 6.87], [0.02, 10.05, 8.3], [5.3, 5.02, 8.3], [3.54, 2.51, 8.27], [1.78, 7.54, 8.27], [5.3, 1.87, 8.32], [0.02, 6.9, 8.32], [3.55, 4.39, 8.32], [1.77, 9.42, 8.32], [2.67, 10.06, 9.89], [2.65, 5.03, 9.89], [0.88, 2.52, 9.89], [4.44, 7.55, 9.89], [2.66, 1.89, 9.86], [2.66, 6.92, 9.86], [0.87, 4.41, 9.87], [4.45, 9.44, 9.87], [0.0, 10.06, 11.41], [5.32, 5.03, 11.41], [3.55, 2.51, 11.4], [1.78, 7.54, 11.4], [5.32, 1.88, 11.41], [0.0, 6.91, 11.41], [3.55, 4.41, 11.41], [1.78, 9.44, 11.41], [2.66, 10.06, 12.94], [2.66, 5.03, 12.94], [0.89, 2.52, 12.94], [4.44, 7.55, 12.94], [2.66, 1.88, 12.94], [2.66, 6.92, 12.94], [0.89, 4.41, 12.94], [4.44, 9.44, 12.94], [0.0, 10.06, 14.48], [0.0, 5.03, 14.48], [3.55, 2.52, 14.48], [1.77, 7.55, 14.48], [0.0, 1.88, 14.48], [0.0, 6.92, 14.48], [3.55, 4.41, 14.48], [1.77, 9.44, 14.48], [2.66, 10.06, 16.02], [2.66, 5.03, 16.02], [0.89, 2.52, 16.02], [4.44, 7.55, 16.02], [2.66, 1.88, 16.02], [2.66, 6.92, 16.02], [0.89, 4.41, 16.02], [4.44, 9.44, 16.02], [0.0, 10.06, 17.56], [0.0, 5.03, 17.56], [3.55, 2.52, 17.56], [1.77, 7.55, 17.56], [0.0, 1.88, 17.56], [0.0, 6.92, 17.56], [3.55, 4.41, 17.56], [1.77, 9.44, 17.56], [2.65, 10.06, 19.09], [2.66, 5.03, 19.08], [0.89, 2.52, 19.09], [4.43, 7.55, 19.1], [2.66, 1.88, 19.09], [2.65, 6.92, 19.09], [0.89, 4.41, 19.08], [4.43, 9.45, 19.08], [5.31, 10.05, 20.63], [0.01, 5.04, 20.62], [3.57, 2.52, 20.62], [1.77, 7.55, 20.63], [0.02, 1.88, 20.62], [5.31, 6.93, 20.65], [3.56, 4.41, 20.58], [1.76, 9.45, 20.6], [2.63, 0.0, 22.16], [2.68, 5.04, 22.11], [0.94, 2.51, 22.16], [4.43, 7.54, 22.21], [2.7, 1.89, 22.19], [2.66, 6.9, 22.15], [0.91, 4.4, 22.15], [4.37, 9.42, 22.16], [5.28, 10.06, 23.65], [5.27, 5.06, 23.64], [3.71, 2.62, 23.64], [1.71, 7.56, 23.62], [0.05, 1.84, 23.64], [0.01, 6.88, 23.75], [3.58, 4.44, 23.57], [1.64, 9.38, 23.54], [3.99, 9.26, 44.8], [2.15, 9.26, 45.06], [1.49, 0.88, 44.4], [4.82, 0.88, 44.33], [4.13, 0.88, 42.4], [2.16, 0.88, 42.43], [1.5, 9.26, 41.63], [4.83, 9.26, 41.63], [4.15, 9.26, 39.77], [2.15, 9.26, 39.75], [1.49, 0.87, 38.92], [4.81, 0.88, 38.94], [4.15, 0.87, 37.07], [2.15, 0.87, 37.05], [1.49, 9.26, 36.22], [4.81, 9.26, 36.24], [4.15, 9.26, 34.37], [2.15, 9.26, 34.35], [1.49, 0.87, 33.51], [4.81, 0.88, 33.54], [4.15, 0.87, 31.67], [2.15, 0.87, 31.65], [1.49, 9.26, 30.81], [4.81, 9.26, 30.84], [4.16, 9.17, 28.92], [2.17, 9.18, 28.94], [1.37, 7.57, 28.24], [4.84, 7.57, 27.67], [3.97, 1.03, 26.4], [1.95, 0.63, 26.51], [2.39, 9.31, 25.34], [4.53, 9.6, 25.12], [3.99, 2.56, 44.8], [2.15, 2.55, 45.06], [1.49, 4.23, 44.4], [4.82, 4.23, 44.33], [4.13, 4.23, 42.4], [2.16, 4.23, 42.43], [1.5, 2.55, 41.63], [4.83, 2.55, 41.63], [4.15, 2.55, 39.77], [2.15, 2.55, 39.75], [1.49, 4.23, 38.92], [4.81, 4.23, 38.94], [4.15, 4.23, 37.07], [2.15, 4.23, 37.05], [1.49, 2.55, 36.22], [4.81, 2.55, 36.24], [4.15, 2.55, 34.37], [2.15, 2.55, 34.35], [1.49, 4.23, 33.51], [4.81, 4.23, 33.54], [4.15, 4.23, 31.67], [2.15, 4.23, 31.65], [1.49, 2.55, 30.81], [4.81, 2.55, 30.84], [4.22, 2.58, 29.0], [2.25, 2.51, 28.98], [1.44, 0.86, 28.33], [4.77, 0.86, 28.13], [4.71, 4.28, 26.48], [2.99, 4.82, 26.86], [1.3, 1.97, 25.16], [3.21, 2.34, 25.19], [3.99, 5.91, 44.8], [2.15, 5.91, 45.06], [1.49, 7.58, 44.4], [4.82, 7.59, 44.33], [4.13, 7.59, 42.4], [2.16, 7.58, 42.43], [1.5, 5.91, 41.63], [4.83, 5.91, 41.63], [4.15, 5.9, 39.77], [2.15, 5.91, 39.75], [1.49, 7.58, 38.92], [4.81, 7.58, 38.94], [4.15, 7.58, 37.07], [2.15, 7.58, 37.05], [1.49, 5.9, 36.22], [4.81, 5.91, 36.24], [4.15, 5.9, 34.37], [2.15, 5.91, 34.35], [1.49, 7.58, 33.51], [4.81, 7.58, 33.54], [4.15, 7.58, 31.67], [2.15, 7.58, 31.65], [1.49, 5.9, 30.81], [4.81, 5.91, 30.84], [4.2, 5.92, 28.86], [2.23, 6.07, 29.03], [1.79, 4.28, 28.24], [5.18, 4.21, 28.34], [4.61, 7.54, 25.56], [2.5, 7.26, 25.12], [2.5, 5.15, 25.08], [0.63, 4.47, 25.07]], "relaxed_positions_A": [[2.85, 0.12, 7.02], [2.47, 5.15, 7.03], [1.08, 2.62, 7.05], [4.24, 7.65, 7.05], [2.64, 1.85, 6.78], [2.68, 6.88, 6.79], [0.9, 4.35, 6.86], [4.42, 9.38, 6.87], [0.02, 10.05, 8.3], [5.3, 5.02, 8.3], [3.54, 2.51, 8.27], [1.78, 7.54, 8.27], [5.3, 1.87, 8.32], [0.02, 6.9, 8.32], [3.55, 4.39, 8.32], [1.77, 9.42, 8.32], [2.67, 10.06, 9.89], [2.65, 5.03, 9.89], [0.88, 2.52, 9.89], [4.44, 7.55, 9.89], [2.66, 1.89, 9.86], [2.66, 6.92, 9.86], [0.87, 4.41, 9.87], [4.45, 9.44, 9.87], [0.0, 10.06, 11.41], [5.32, 5.03, 11.41], [3.55, 2.51, 11.4], [1.78, 7.54, 11.4], [5.32, 1.88, 11.41], [0.0, 6.91, 11.41], [3.55, 4.41, 11.41], [1.78, 9.44, 11.41], [2.66, 10.06, 12.94], [2.66, 5.03, 12.94], [0.89, 2.52, 12.94], [4.44, 7.55, 12.94], [2.66, 1.88, 12.94], [2.66, 6.92, 12.94], [0.89, 4.41, 12.94], [4.44, 9.44, 12.94], [0.0, 10.06, 14.48], [0.0, 5.03, 14.48], [3.55, 2.52, 14.48], [1.77, 7.55, 14.48], [0.0, 1.88, 14.48], [0.0, 6.92, 14.48], [3.55, 4.41, 14.48], [1.77, 9.44, 14.48], [2.66, 10.06, 16.02], [2.66, 5.03, 16.02], [0.89, 2.52, 16.02], [4.44, 7.55, 16.02], [2.66, 1.88, 16.02], [2.66, 6.92, 16.02], [0.89, 4.41, 16.02], [4.44, 9.44, 16.02], [0.0, 10.06, 17.56], [0.0, 5.03, 17.56], [3.55, 2.52, 17.56], [1.77, 7.55, 17.56], [0.0, 1.88, 17.56], [0.0, 6.92, 17.56], [3.55, 4.41, 17.56], [1.77, 9.44, 17.56], [2.66, 10.06, 19.09], [2.66, 5.03, 19.08], [0.9, 2.52, 19.1], [4.44, 7.55, 19.1], [2.67, 1.89, 19.11], [2.66, 6.92, 19.1], [0.89, 4.41, 19.09], [4.43, 9.44, 19.09], [5.31, 10.06, 20.64], [0.01, 5.03, 20.63], [3.58, 2.52, 20.64], [1.77, 7.56, 20.63], [0.03, 1.89, 20.64], [5.32, 6.92, 20.65], [3.56, 4.41, 20.6], [1.76, 9.45, 20.61], [2.63, 0.01, 22.16], [2.67, 5.04, 22.13], [0.94, 2.52, 22.18], [4.43, 7.54, 22.21], [2.72, 1.9, 22.23], [2.66, 6.91, 22.17], [0.91, 4.41, 22.17], [4.38, 9.43, 22.17], [5.28, 10.06, 23.66], [5.29, 5.07, 23.66], [3.73, 2.64, 23.67], [1.71, 7.57, 23.63], [0.06, 1.84, 23.68], [0.02, 6.89, 23.75], [3.59, 4.46, 23.6], [1.64, 9.39, 23.54], [3.91, 9.19, 44.77], [2.07, 9.19, 45.03], [1.42, 0.8, 44.37], [4.74, 0.8, 44.29], [4.06, 0.8, 42.37], [2.08, 0.8, 42.4], [1.43, 9.18, 41.6], [4.75, 9.19, 41.6], [4.07, 9.18, 39.74], [2.07, 9.18, 39.72], [1.41, 0.79, 38.89], [4.74, 0.8, 38.91], [4.07, 0.8, 37.04], [2.07, 0.8, 37.02], [1.41, 9.18, 36.18], [4.74, 9.18, 36.21], [4.07, 9.18, 34.34], [2.07, 9.18, 34.32], [1.41, 0.79, 33.48], [4.74, 0.8, 33.51], [4.07, 0.8, 31.64], [2.07, 0.8, 31.62], [1.41, 9.18, 30.78], [4.74, 9.18, 30.8], [4.1, 9.09, 28.88], [2.12, 9.12, 28.93], [1.31, 7.51, 28.2], [4.78, 7.54, 27.67], [4.04, 0.99, 26.41], [2.0, 0.67, 26.53], [2.41, 9.37, 25.31], [4.53, 9.59, 25.14], [3.91, 2.48, 44.77], [2.07, 2.48, 45.03], [1.42, 4.15, 44.37], [4.74, 4.16, 44.29], [4.06, 4.15, 42.37], [2.08, 4.15, 42.4], [1.43, 2.47, 41.6], [4.75, 2.48, 41.6], [4.07, 2.47, 39.74], [2.07, 2.47, 39.72], [1.41, 4.15, 38.89], [4.74, 4.15, 38.91], [4.07, 4.15, 37.04], [2.07, 4.15, 37.02], [1.41, 2.47, 36.18], [4.74, 2.48, 36.21], [4.07, 2.47, 34.34], [2.07, 2.47, 34.32], [1.41, 4.15, 33.48], [4.74, 4.15, 33.51], [4.07, 4.15, 31.64], [2.07, 4.15, 31.62], [1.41, 2.47, 30.78], [4.74, 2.48, 30.8], [4.15, 2.52, 28.97], [2.2, 2.49, 28.97], [1.41, 0.81, 28.32], [4.76, 0.79, 28.16], [4.56, 4.01, 26.33], [3.01, 4.92, 26.91], [1.35, 2.0, 25.19], [3.29, 2.44, 25.3], [3.91, 5.83, 44.77], [2.07, 5.83, 45.03], [1.42, 7.51, 44.37], [4.74, 7.51, 44.29], [4.06, 7.51, 42.37], [2.08, 7.51, 42.4], [1.43, 5.83, 41.6], [4.75, 5.83, 41.6], [4.07, 5.83, 39.74], [2.07, 5.83, 39.72], [1.41, 7.5, 38.89], [4.74, 7.51, 38.91], [4.07, 7.5, 37.04], [2.07, 7.51, 37.02], [1.41, 5.83, 36.18], [4.74, 5.83, 36.21], [4.07, 5.83, 34.34], [2.07, 5.83, 34.32], [1.41, 7.5, 33.48], [4.74, 7.51, 33.51], [4.07, 7.5, 31.64], [2.07, 7.51, 31.62], [1.41, 5.83, 30.78], [4.74, 5.83, 30.8], [4.1, 5.8, 28.67], [2.14, 6.03, 29.03], [1.71, 4.24, 28.14], [5.12, 4.06, 28.22], [4.58, 7.52, 25.53], [2.48, 7.28, 25.15], [2.5, 5.22, 25.11], [0.64, 4.47, 25.11]], "largest_force_eV_per_A": 0.039}, "notes_on_the_results": {"warnings": ["In r²SCAN's narrower gaps the two crystals' bands overlap, so charge that passes between them may make the offsets too small.", "The joined cell has rearranged, moving an atom of O in ZnO by 1.9 Å, and another search could end elsewhere."]}, "run_times": ["structure search with the learned potential PET-MAD and D3 (192 atoms): 562 s on 16 vCPUs (AMD EPYC).", "r²SCAN+rVV10 potentials and edges of a bulk crystal in our DFT code, 2 runs (4 to 8 atoms): 4 to 9 s each on 16 vCPUs (AMD EPYC).", "HSE06 band edges of a bulk crystal in our DFT code, 2 runs (4 to 8 atoms): 6 to 13 s each on 16 vCPUs (AMD EPYC, Intel Xeon).", "r²SCAN+rVV10 relaxation of a slab in our DFT code, 3 runs (96 to 192 atoms): 45 to 768 s each on 16 vCPUs (AMD EPYC, Intel Xeon).", "r²SCAN+rVV10 single point of a slab in our DFT code, 3 runs (96 to 192 atoms): 29 to 158 s each on 16 vCPUs (AMD EPYC)."]}